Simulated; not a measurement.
{"series": "Ordered monolayers: O–H* + R–SiMe₂(NMe₂) → O–SiMe₂R* + HNMe₂; α-quartz SiO₂(0001) with 9.7 geminal silanols per nm²; 2.44 molecules per nm²", "what_changes": "the tail", "about": "These values are gathered from the members' own records, and the series may have further members that aren't given here. A pair of members is compared in the methods that have both. The methods disagree on it if two put it in opposite orders, each by more than any stated margin, and it's otherwise too close to tell if one is within that margin. Signs are counted likewise. A percentage is null where the mean size is within the margin. Agreement between methods doesn't show that they're right.", "quantities": [{"quantity": "the energy of the equation, per molecule, in eV", "methods_and_checks": ["Plane-wave PAW DFT in VASP 6.6.1, at 0 K with no vibrations. rev-vdW-DF2 relaxed the structures, and r²SCAN+rVV10, optB88-vdW and BEEF-vdW are single points on those. These calculations missed our marks against measured monolayers, as their changes of work function are off by 69 to 87%, mostly too negative, and their energies are unchecked. A second, harder search of 55 random layers found a packing over 0.1 eV lower for 3 of them, by up to 0.3 eV (16%). It moved their changes of work function, which depend strongly on the packing, by about 0.14 eV (12%) on average, and by up to 1.6 eV."], "members": [{"member": "R = ethyl", "rev-vdW-DF2": -0.73, "r²SCAN+rVV10": -0.81, "optB88-vdW": -0.94, "BEEF-vdW": -0.76}, {"member": "R = butyl", "rev-vdW-DF2": -0.8, "r²SCAN+rVV10": -0.87, "optB88-vdW": -1.06, "BEEF-vdW": -0.79}, {"member": "R = 1H,1H,2H,2H-perfluorohexyl", "rev-vdW-DF2": -0.83, "r²SCAN+rVV10": -0.96, "optB88-vdW": -1.22, "BEEF-vdW": -0.88}, {"member": "R = pentafluorophenyl", "note": "This layer is overcrowded: in rev-vdW-DF2 that of 1.95 per nm², at -0.78 eV a molecule, is lower even per area.", "rev-vdW-DF2": -0.56, "r²SCAN+rVV10": -0.74, "optB88-vdW": -0.87, "BEEF-vdW": -0.42}, {"member": "R = phenyl", "rev-vdW-DF2": -0.74, "r²SCAN+rVV10": -0.85, "optB88-vdW": -1.02, "BEEF-vdW": -0.67}, {"member": "R = benzyl", "rev-vdW-DF2": -0.87, "r²SCAN+rVV10": -0.97, "optB88-vdW": -1.16, "BEEF-vdW": -0.81}, {"member": "R = octyl", "rev-vdW-DF2": -0.95, "r²SCAN+rVV10": -1.02, "optB88-vdW": -1.36, "BEEF-vdW": -0.88}, {"member": "R = 1H,1H,2H,2H-perfluorodecyl", "rev-vdW-DF2": -1.03, "r²SCAN+rVV10": -1.23, "optB88-vdW": -1.61, "BEEF-vdW": -1.2}, {"member": "R = 11-aminoundecyl", "rev-vdW-DF2": -1.18, "r²SCAN+rVV10": -1.23, "optB88-vdW": -1.69, "BEEF-vdW": -1.18}, {"member": "R = 11-hydroxyundecyl", "rev-vdW-DF2": -1.25, "r²SCAN+rVV10": -1.3, "optB88-vdW": -1.76, "BEEF-vdW": -1.2}, {"member": "R = undecyl", "rev-vdW-DF2": -1.18, "r²SCAN+rVV10": -1.24, "optB88-vdW": -1.66, "BEEF-vdW": -1.15}, {"member": "R = 12,12,12-trifluorododecyl", "rev-vdW-DF2": -1.27, "r²SCAN+rVV10": -1.33, "optB88-vdW": -1.78, "BEEF-vdW": -1.27}, {"member": "R = biphenyl-4-yl", "note": "One of the face's O has moved by 1.3 Å under the layer, and the values include that change of the face.", "rev-vdW-DF2": -0.95, "r²SCAN+rVV10": -1.07, "optB88-vdW": -1.36, "BEEF-vdW": -0.85}, {"member": "R = dodecyl", "rev-vdW-DF2": -1.27, "r²SCAN+rVV10": -1.32, "optB88-vdW": -1.78, "BEEF-vdW": -1.21}, {"member": "R = octadecyl", "rev-vdW-DF2": -1.71, "r²SCAN+rVV10": -1.78, "optB88-vdW": -2.45, "BEEF-vdW": -1.52}], "agreement": {"margin": 0.1, "all methods": {"on_each_member's_sign": {"agree": 15, "disagree": 0}, "on_each_pair's_order": {"agree": 70, "disagree": 0, "too_close_to_tell": 35}}, "r²SCAN+rVV10 against rev-vdW-DF2": {"on_each_member's_sign": {"agree": 15, "disagree": 0}, "on_each_pair's_order": {"agree": 75, "disagree": 0, "too_close_to_tell": 30}, "mean_difference": -0.0933, "mean_absolute_difference_as_percent_of_the_mean_size": 9.1, "mean_absolute_difference_in_changes_between_members_as_percent_of_their_mean_size": 15.4}, "optB88-vdW against rev-vdW-DF2": {"on_each_member's_sign": {"agree": 15, "disagree": 0}, "on_each_pair's_order": {"agree": 79, "disagree": 0, "too_close_to_tell": 26}, "mean_difference": -0.427, "mean_absolute_difference_as_percent_of_the_mean_size": 41.8, "mean_absolute_difference_in_changes_between_members_as_percent_of_their_mean_size": 49.0}, "BEEF-vdW against rev-vdW-DF2": {"on_each_member's_sign": {"agree": 15, "disagree": 0}, "on_each_pair's_order": {"agree": 71, "disagree": 0, "too_close_to_tell": 34}, "mean_difference": 0.0353, "mean_absolute_difference_as_percent_of_the_mean_size": 6.7, "mean_absolute_difference_in_changes_between_members_as_percent_of_their_mean_size": 28.2}}}, {"quantity": "the change of work function, in eV", "methods_and_checks": ["Plane-wave PAW DFT in VASP 6.6.1, at 0 K with no vibrations. rev-vdW-DF2 relaxed the structures, and r²SCAN+rVV10, optB88-vdW and BEEF-vdW are single points on those. These calculations missed our marks against measured monolayers, as their changes of work function are off by 69 to 87%, mostly too negative, and their energies are unchecked. A second, harder search of 55 random layers found a packing over 0.1 eV lower for 3 of them, by up to 0.3 eV (16%). It moved their changes of work function, which depend strongly on the packing, by about 0.14 eV (12%) on average, and by up to 1.6 eV."], "members": [{"member": "R = ethyl", "rev-vdW-DF2": -1.01, "r²SCAN+rVV10": -1.01, "optB88-vdW": -1.01, "BEEF-vdW": -1.0}, {"member": "R = butyl", "rev-vdW-DF2": -0.97, "r²SCAN+rVV10": -0.97, "optB88-vdW": -0.97, "BEEF-vdW": -0.95}, {"member": "R = 1H,1H,2H,2H-perfluorohexyl", "rev-vdW-DF2": -0.03, "r²SCAN+rVV10": -0.01, "optB88-vdW": -0.02, "BEEF-vdW": 0.0}, {"member": "R = pentafluorophenyl", "note": "This layer is overcrowded: in rev-vdW-DF2 that of 1.95 per nm², at -0.78 eV a molecule, is lower even per area.", "rev-vdW-DF2": -0.1, "r²SCAN+rVV10": -0.11, "optB88-vdW": -0.09, "BEEF-vdW": -0.08}, {"member": "R = phenyl", "rev-vdW-DF2": -1.0, "r²SCAN+rVV10": -1.01, "optB88-vdW": -1.01, "BEEF-vdW": -0.99}, {"member": "R = benzyl", "rev-vdW-DF2": -0.72, "r²SCAN+rVV10": -0.71, "optB88-vdW": -0.72, "BEEF-vdW": -0.7}, {"member": "R = octyl", "rev-vdW-DF2": -0.99, "r²SCAN+rVV10": -0.98, "optB88-vdW": -0.99, "BEEF-vdW": -0.98}, {"member": "R = 1H,1H,2H,2H-perfluorodecyl", "rev-vdW-DF2": -0.16, "r²SCAN+rVV10": -0.14, "optB88-vdW": -0.15, "BEEF-vdW": -0.14}, {"member": "R = 11-aminoundecyl", "rev-vdW-DF2": -0.62, "r²SCAN+rVV10": -0.62, "optB88-vdW": -0.62, "BEEF-vdW": -0.61}, {"member": "R = 11-hydroxyundecyl", "rev-vdW-DF2": -1.26, "r²SCAN+rVV10": -1.26, "optB88-vdW": -1.26, "BEEF-vdW": -1.25}, {"member": "R = undecyl", "rev-vdW-DF2": -1.03, "r²SCAN+rVV10": -1.02, "optB88-vdW": -1.03, "BEEF-vdW": -1.02}, {"member": "R = 12,12,12-trifluorododecyl", "rev-vdW-DF2": 0.02, "r²SCAN+rVV10": 0.03, "optB88-vdW": 0.02, "BEEF-vdW": 0.04}, {"member": "R = biphenyl-4-yl", "note": "One of the face's O has moved by 1.3 Å under the layer, and the values include that change of the face.", "rev-vdW-DF2": -0.47, "r²SCAN+rVV10": -0.46, "optB88-vdW": -0.47, "BEEF-vdW": -0.46}, {"member": "R = dodecyl", "rev-vdW-DF2": -0.98, "r²SCAN+rVV10": -0.97, "optB88-vdW": -0.98, "BEEF-vdW": -0.97}, {"member": "R = octadecyl", "rev-vdW-DF2": -0.97, "r²SCAN+rVV10": -0.97, "optB88-vdW": -0.97, "BEEF-vdW": -0.95}], "agreement": {"margin": 0.3, "all methods": {"on_each_member's_sign": {"agree": 11, "disagree": 0, "too_close_to_tell": 4}, "on_each_pair's_order": {"agree": 62, "disagree": 0, "too_close_to_tell": 43}}, "r²SCAN+rVV10 against rev-vdW-DF2": {"on_each_member's_sign": {"agree": 11, "disagree": 0, "too_close_to_tell": 4}, "on_each_pair's_order": {"agree": 62, "disagree": 0, "too_close_to_tell": 43}, "mean_difference": 0.00533, "mean_absolute_difference_as_percent_of_the_mean_size": 1.2, "mean_absolute_difference_in_changes_between_members_as_percent_of_their_mean_size": 2.1}, "optB88-vdW against rev-vdW-DF2": {"on_each_member's_sign": {"agree": 11, "disagree": 0, "too_close_to_tell": 4}, "on_each_pair's_order": {"agree": 62, "disagree": 0, "too_close_to_tell": 43}, "mean_difference": 0.00133, "mean_absolute_difference_as_percent_of_the_mean_size": 0.4, "mean_absolute_difference_in_changes_between_members_as_percent_of_their_mean_size": 1.0}, "BEEF-vdW against rev-vdW-DF2": {"on_each_member's_sign": {"agree": 11, "disagree": 0, "too_close_to_tell": 4}, "on_each_pair's_order": {"agree": 62, "disagree": 0, "too_close_to_tell": 43}, "mean_difference": 0.0153, "mean_absolute_difference_as_percent_of_the_mean_size": 2.2, "mean_absolute_difference_in_changes_between_members_as_percent_of_their_mean_size": 1.4}}}]}